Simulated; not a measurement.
{"interface": "coincidence interface of Ir(111) with bcc Ta(110)", "series": ["Clean interfaces of Ir(111) with liners and caps", "Clean interfaces of conductors with bcc Ta(110)"], "method": "Plane-wave PAW r²SCAN in our DFT code, at 0 K, with a smooth cutoff centred on 570 eV. The cell is a superlattice of 112 atoms and 77 Å², with no vacuum. The wire, Ir, has its own lattice, and its partner is strained to fit. The atoms and the period were relaxed with 3×3 k-points in the plane and 0.25 eV of Gaussian smearing. The works are from single points with 5×4 k-points and 0.2 eV, extrapolated to no smearing, each with a search for lower electronic states, magnetic ones included. The superlattice's k-points are staggered along z on purpose, for which our DFT code can warn of an asymmetric mesh. A parted cell has 13 Å of vacuum and a dipole correction, and was shaken and relaxed, with the atoms at the superlattice's second interface held. No reconstruction of a bare face was searched for. r²SCAN+rVV10, PBEsol and RPBE are single points on those structures, scaled to their own volumes of Ir.", "search": "The learned potentials PET-MAD-XS and PET-MAD proposed forms of a slab, in two independent searches. They made 80 relaxations and 96 short anneals, over translations of one crystal and over the number of Ir atoms at the interface. DFT's low forms then had 4 anneals of 20 ps on another learned potential. The orientation and the partner's termination were chosen, and not searched. The interface was kept sharp, so mixing and reaction weren't tried. r²SCAN relaxed 5 of the forms. The lowest (on the finer mesh, where several were close), or a more symmetric one within 0.03 eV of it, was closed into the superlattice, whose second interface is as cut. That was relaxed again when shaken, and with the potential's likeliest vacancies and extra Ir atoms. Nothing there was over 0.05 eV lower.", "known_errors": "On the same structures of nine interfaces with small repeats and no magnetic metal, two of them with compound wires, VASP's r²SCAN (with rVV10 for one), on other k-points, gave works of separation within 0.05 J/m², and within 1.4%, of our DFT code's. In 12 interfaces with elemental wires that were drawn at random, and in five on SiO2, further anneals of twice the length, from another seed, found no form over 0.05 eV lower. No conductor's thickness was tested. A real liner is often amorphous, off its formula, oxidised or mixed with the wire, and a small cell has no widely spaced misfit dislocations.", "lab_check": "This sort missed its lab check, of works of adhesion. Differences between pairs were off by 1.35 J/m², or 143% of their measured size. Ours was the weakest of the one to three interfaces that we calculated for a pair. Those are at 0 K, and their bare faces can be far more reactive than real ones, while most measurements were made hot.", "works": {"about": "The work of adhesion parts the two materials, and leaves a perfect face of Ir. It's also the work of separation. The last work parts the wire itself, and leaves its 12 nearest atoms in the cell on the partner, in the nearest minimum.", "work_of_adhesion_J_m2": {"r²SCAN": 5.7, "r²SCAN+rVV10": 6.43, "PBEsol": 5.75, "RPBE": 4.85}, "work_of_parting_within_the_wire_J_m2": {"r²SCAN": 3.67, "r²SCAN+rVV10": 4.54, "PBEsol": 4.05, "RPBE": 2.92}, "weaker_cut_by_the_works_of_separation_and_of_parting": {"within the wire": ["r²SCAN", "r²SCAN+rVV10", "PBEsol", "RPBE"]}}, "r²SCAN": {"surface_cells_of_wire_and_partner": [6, 5], "angle_between_their_shortest_lattice_vectors_deg": 19.5, "wire_strain_percent": 0, "partner_principal_strains_percent": [0.8, -1.3], "wire_thickness_A": 13.4, "partner_thickness_A": 9.3, "wire_atoms_in_a_full_layer": 12, "wire_atoms_added_at_the_interface": 0, "wires_outer_layers": [{"atoms": 12, "spacing_from_the_partners_first_layer_A": 2.3}], "pairs_across_the_interface": {"Ir-Ta": {"shortest_A": 2.51, "within_3.73_A": {"pairs_per_nm2": 52.1, "mean_A": 3.0}}}, "layers": {"the wire's first layer": {"Ir": {"atoms": 12, "bader_charge_e": -0.42, "range_of_heights_A": 0.14}}, "the partner's first layer": {"Ta": {"atoms": 10, "bader_charge_e": 0.49, "range_of_heights_A": 0.04}}, "the wire's middle": {"Ir": {"atoms": 24, "bader_charge_e": 0.01}}, "the partner's middle": {"Ta": {"atoms": 20, "bader_charge_e": 0.03}}}, "work_functions_of_the_bare_faces_eV": {"wire": 5.53, "partner, as strained": 4.86}, "with_more_or_fewer_of_the_wires_atoms": {"about": "These are on the relaxations' mesh, with atoms taken from or given to bulk Ir. The search's slabs have only about 8 Å of the wire, with a free face, and could slide and rebuild. The defects began in the wire's first two layers, and were relaxed with the period and the second interface held, so the two can differ.", "lowest_formation_energy_found_in_the_superlattice_eV": {"vacancy": 1.46}, "lowest_slab_found_by_atoms_added_eV": {"0": 0.0}}}, "structure": {"about": "The superlattice's repeat, relaxed in r²SCAN, in Å. The interface is at z = 11.38, with the wire below it, and x is the wire's [-101].", "cell": [[5.437, 0.0, 0.0], [1.359, 7.063, 0.0], [-0.947, -0.616, 22.764]], "atoms": ["Ir 6.182 4.491 1.308", "Ir 3.476 4.458 1.335", "Ir 2.095 6.816 1.336", "Ir 4.800 2.104 1.340", "Ir 4.781 6.852 1.352", "Ir 2.067 2.157 1.355", "Ir 4.818 3.694 3.544", "Ir 6.165 6.050 3.547", "Ir 0.726 1.337 3.547", "Ir 3.447 6.043 3.548", "Ir 2.094 3.707 3.549", "Ir 3.443 1.343 3.552", "Ir 0.738 2.909 5.757", "Ir 2.087 0.545 5.760", "Ir 2.093 5.272 5.762", "Ir 3.454 2.915 5.763", "Ir 4.813 5.265 5.763", "Ir 4.800 0.558 5.765", "Ir 2.112 2.095 7.955", "Ir 0.761 4.462 7.957", "Ir 4.817 2.148 7.969", "Ir 0.704 -0.207 7.974", "Ir 3.447 4.499 7.975", "Ir 4.795 6.824 8.000", "Ir 2.136 3.629 10.155", "Ir 4.823 3.779 10.208", "Ir 6.120 6.009 10.242", "Ir 3.511 1.317 10.248", "Ir 0.712 1.385 10.258", "Ir 3.355 6.083 10.294", "Ta 2.299 1.492 12.516", "Ta -0.076 0.065 12.522", "Ta 1.764 4.372 12.522", "Ta 4.788 2.790 12.531", "Ta 4.348 5.643 12.559", "Ta 3.293 3.578 14.856", "Ta 0.857 2.160 14.881", "Ta 3.834 0.758 14.882", "Ta 5.756 4.983 14.889", "Ta 2.771 6.402 14.895", "Ta 1.795 4.286 17.178", "Ta 4.249 5.705 17.185", "Ta 4.811 2.867 17.191", "Ta 2.353 1.465 17.192", "Ta -0.086 0.047 17.218", "Ta 5.659 5.044 19.515", "Ta 3.856 0.836 19.543", "Ta 2.800 6.316 19.550", "Ta 3.284 3.563 19.553", "Ta 0.913 2.131 19.557", "Ir 1.237 4.618 21.777", "Ir 2.518 2.250 21.818", "Ir -0.280 2.318 21.827", "Ir 3.907 4.691 21.829", "Ir 3.853 -0.145 21.869", "Ir 1.103 0.006 21.919"]}, "run_times": ["search for the interface's forms with the learned potentials PET-MAD-XS and PET-MAD, 2 runs (88 atoms): 503 to 599 s each on 16 vCPUs (AMD EPYC).", "r²SCAN relaxation of a bulk crystal, in our DFT code, 2 runs (2 to 4 atoms): 11 s each on 8 vCPUs (AMD EPYC).", "r²SCAN relaxation, in our DFT code, 5 runs (88 atoms): 324 to 617 s each on 16 vCPUs (AMD EPYC).", "anneals by molecular dynamics, and relaxations with a learned potential, and not DFT (88 atoms): 382 s on one shared H100.", "r²SCAN single point, in our DFT code, 4 runs (88 to 112 atoms): 13 to 84 s each on one H200.", "search for the second interface's translation with the learned potential PET-MAD (112 atoms): 58 s on 8 vCPUs (AMD EPYC).", "r²SCAN relaxation, in our DFT code, 8 runs (111 to 112 atoms): 11 to 25 s each on one H200.", "search for vacancies and extra atoms with the learned potential PET-MAD (112 atoms): 216 s on 16 vCPUs (AMD EPYC).", "r²SCAN+rVV10 relaxation of a bulk crystal, in our DFT code (4 atoms): 14 s on 8 vCPUs (AMD EPYC).", "r²SCAN+rVV10 single point, in our DFT code, 2 runs (112 atoms): 49 to 75 s each on one H200.", "PBEsol relaxation of a bulk crystal, in our DFT code (4 atoms): 13 s on 8 vCPUs (AMD EPYC).", "PBEsol single point, in our DFT code, 3 runs (112 atoms): 34 to 45 s each on one H200.", "RPBE relaxation of a bulk crystal, in our DFT code (4 atoms): 10 s on 8 vCPUs (AMD EPYC).", "RPBE single point, in our DFT code, 3 runs (112 atoms): 31 to 46 s each on one H200.", "r²SCAN+rVV10 single point, in our DFT code (112 atoms): 82 s on one H100.", "r²SCAN single point, in our DFT code (112 atoms): 86 s on one H100."]}